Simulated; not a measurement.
{"property": "the binding of an adsorbed atom to a step, and its effect on the step's energy", "crystal": "bcc Mo", "terrace": "(110)", "step": "the step along [1-11]", "guest": "F", "series": ["Adsorbed atoms at the step along [1-11] on Mo(110), by the guest", "F adsorbed at steps, by the surface and its step"], "method": "Plane-wave PAW DFT in VASP 6.6.1, in r²SCAN+rVV10, PBEsol and RPBE, with the datasets F and Mo_pv (made for PBE), a cutoff of 400 eV and 0.3 eV of first-order Methfessel–Paxton smearing, from which the energies are extrapolated to none. In rVV10, b is 11.95. PBEsol relaxed the atoms, keeping their symmetry, until no force passed 0.019 eV/Å, with rough real-space projectors and 8 k-points in the whole zone. Each method's energy is a single point on that structure, stretched to the method's own bulk lattice, on 18 k-points in PBEsol and as dense a mesh in the others. The runs have no spin. There is no spin–orbit, zero-point or thermal term. No reconstruction was tried, though some real faces and edges have one. The slab is a (5 4 -1) vicinal face of 69 atoms, about 5 layers thick with its lowest 33 atoms held, whose terraces are 11.5 Å wide. It has one guest in each 8.1 Å along the steps. All sites share that cell and k-mesh, and the single points have a dipole correction.", "definitions": "The guest was relaxed from 4 hollow, bridge and top sites in the terrace's middle, and from 8 at the step: the hollows beside its edge or its foot, which is the lower terrace's first bare row, and the edge's bridges and tops. Of those starts, 4 were stopped after at most 15 steps, while still moving and over 0.5 eV above the lowest at the same place. Starts that ended alike are listed once, and one that slid to a repeat of a terrace's site nearer to a step is left out, though it can lie lower. Up to three sites at each place, within 0.15 eV of its lowest, then had each method's single point. No vibrations were calculated, so some sites may be saddles. Sites under the surface, at kinks or in place of a host's atom weren't tried, and may lie lower. The binding is the lowest energy in the terrace's middle less the lowest at the step, so a positive one means that the guest gathers at steps. The ratio of occupancies is the Boltzmann factor of that alone, for dilute guests in equilibrium. The change in the step's energy is for moving one guest from the terraces to each 8.1 Å of step. Distances are PBEsol's, with the edge and the terrace's plane taken at the unrelaxed sites, and neighbours' coordinates are along the step, across it towards the lower terrace, and up from the terrace. A change in the work function is from the clean slab's, is converged only to about 0.04 eV, and is left out where a run's density hadn't settled enough for that.", "known_errors": "This method missed our check against 30 observations of whether a guest gathers at steps, which asked it to beat always guessing steps. The sign of r²SCAN+rVV10's binding was right in 27 of the 29 that it was run on, and PBEsol's and RPBE's in 28 of 30, exactly as many as by that guess. Every wrong sign was that of a binding within about 0.06 eV of zero, and r²SCAN+rVV10's for Fe in Pt compared unlike magnetic states. The test is weak: only two of the observed guests stay on terraces, several were seen as rows and not as single atoms, and it doesn't test the binding's size. Those counts are for our usual k-mesh. On a denser one, r²SCAN+rVV10's binding of S on Cu(100) goes from just under zero to 0.02 eV, which makes that sign wrong too. The cell's size is the largest numerical error that we found. In PBEsol tests of guests on Cu, Mo and Ru, terraces about 1.5 times as wide moved the binding by 0.01 to 0.12 eV, which is 5 to 40% of those over 0.1 eV. From five to seven layers, that of Cu in Mo ranged from 0.30 to 0.35 eV. From five to eight, that of In in Cu fell from 0.13 to 0.09 eV, though on a denser k-mesh only from 0.11 to 0.10. Denser meshes moved four guests' bindings by at most 0.02 eV (17%), but that of S on a thinner slab of Cu(100) from 0.03 to 0.06 eV. For 40 guests on Cu and Ag that we chose for their sensitivity to the mesh, one 1.4 times as dense each way as our usual one moved the bindings by a median of 0.03 eV and by at most 0.05 eV, and those over 0.1 eV by 4 to 30%. On Al, a mesh 1.7 times as dense each way as our usual one moved them by up to 0.05 eV, which took that of Ag from 0.25 to 0.20 eV (20%). Relaxing in each method moved those of In and O on Cu, which have no spin, by under 0.01 eV (5%). In r²SCAN+rVV10 it lowered that of Mo in Cu, whose moment differs between methods, by 0.03 eV (19%). Randomly moved starts found no lower site in four cases.", "binding_to_the_step_eV": {"r²SCAN+rVV10": 0.66, "PBEsol": 0.66, "RPBE": 0.7}, "agreement": "The methods agree on its sign, and their range is 6% of their mean.", "lowest_at_the_step": {"r²SCAN+rVV10": "site 4", "PBEsol": "site 4", "RPBE": "site 4"}, "check_of_the_k_mesh": "On the relaxations' mesh, which is about 1.5 times as coarse each way, PBEsol's binding changes by +38 meV (6%), and its energies relative to the terrace by up to 38 meV. The values' own mesh usually errs by much less.", "log10_of_the_ratio_of_the_best_step_site's_occupancy_to_the_best_terrace_site's": {"25 °C": {"r²SCAN+rVV10": 11.2, "PBEsol": 11.1, "RPBE": 11.9}, "200 °C": {"r²SCAN+rVV10": 7.1, "PBEsol": 7.0, "RPBE": 7.5}, "400 °C": {"r²SCAN+rVV10": 5.0, "PBEsol": 4.9, "RPBE": 5.3}}, "change_in_the_step's_energy_at_this_coverage_meV_per_ang": {"r²SCAN+rVV10": -81, "PBEsol": -81, "RPBE": -85}, "clean_step_energy_from_thicker_slabs_meV_per_ang": {"r²SCAN+rVV10": 179, "PBEsol": 168, "RPBE": 142}, "sites": [{"site": 1, "place": "on the terrace", "nearest_atoms": "3 Mo of the terrace at 2.12 to 2.32 Å", "above_the_terrace's_plane_ang": 1.41, "energy_relative_to_the_lowest_on_the_terrace_eV": {"r²SCAN+rVV10": 0.0, "PBEsol": 0.0, "RPBE": 0.01}, "neighbours_from_the_guest_ang": ["Mo 1.25 0.85 -1.49", "Mo -1.53 0.79 -1.46", "Mo 0.30 -1.79 -1.45"]}, {"site": 2, "place": "on the terrace", "nearest_atoms": "2 Mo of the terrace at 2.11 to 2.13 Å", "above_the_terrace's_plane_ang": 1.61, "energy_relative_to_the_lowest_on_the_terrace_eV": {"r²SCAN+rVV10": 0.09, "PBEsol": 0.04, "RPBE": 0.0}}, {"site": 3, "place": "on the terrace", "nearest_atoms": "1 Mo of the terrace at 1.90 Å", "above_the_terrace's_plane_ang": 2.05, "energy_above_this_place's_lowest_in_the_relaxations_eV": {"PBEsol": 0.26}}, {"site": 4, "place": "at the step", "nearest_atoms": "2 Mo of the edge at 2.08 Å", "beyond_the_edge_ang": 0.66, "above_the_edge_ang": 1.28, "energy_relative_to_the_lowest_on_the_terrace_eV": {"r²SCAN+rVV10": -0.66, "PBEsol": -0.66, "RPBE": -0.7}, "neighbours_from_the_guest_ang": ["Mo -1.35 -0.75 -1.40", "Mo 1.39 -0.71 -1.38"]}, {"site": 5, "place": "at the step", "nearest_atoms": "1 Mo of the edge at 1.88 Å", "beyond_the_edge_ang": 0.85, "above_the_edge_ang": 1.66, "energy_above_this_place's_lowest_in_the_relaxations_eV": {"PBEsol": 0.45}}, {"site": 6, "place": "at the step", "nearest_atoms": "2 Mo of the terrace at 2.10 to 2.20 Å and 1 Mo of the foot at 2.46 Å", "beyond_the_edge_ang": 3.27, "above_the_edge_ang": -0.73, "energy_above_this_place's_lowest_in_the_relaxations_eV": {"PBEsol": 0.92}}], "clean_slab_in_PBEsol": {"work_function_eV": 4.45, "atom_of_the_terrace": {"neighbours_within_3.3_ang": 10, "filled_d_states'_centre_relative_to_the_Fermi_level_eV": -2.32}, "atom_of_the_foot": {"neighbours_within_3.3_ang": 12, "filled_d_states'_centre_relative_to_the_Fermi_level_eV": -2.53}, "atom_of_the_edge": {"neighbours_within_3.3_ang": 8, "filled_d_states'_centre_relative_to_the_Fermi_level_eV": -2.2}}, "bulk_lattices_ang": {"r²SCAN+rVV10": {"a": 3.149}, "PBEsol": {"a": 3.128}, "RPBE": {"a": 3.174}}, "run_times": ["r²SCAN+rVV10 fit of a bulk lattice, in VASP (1 atoms): 108 s on 16 vCPUs (AMD EPYC).", "PBEsol fit of a bulk lattice, in VASP (1 atoms): 34 s on 16 vCPUs (AMD EPYC).", "RPBE fit of a bulk lattice, in VASP (1 atoms): 27 s on 16 vCPUs (Intel Xeon).", "PBEsol relaxation of a slab, in VASP (23 atoms): 602 s on 16 vCPUs (AMD EPYC).", "PBEsol relaxation of a slab, in VASP, 8 runs (70 atoms): 920 to 2,548 s each on 32 vCPUs (AMD EPYC).", "PBEsol relaxation of a slab, in VASP, which ended unfinished, 6 runs (70 atoms): 1,637 to 2,450 s each on 32 vCPUs (AMD EPYC).", "PBEsol single point of a slab, in VASP, 5 runs (69 to 70 atoms): 595 to 1,593 s each on 32 vCPUs (AMD EPYC, Intel Xeon).", "r²SCAN+rVV10 single point of a slab, in VASP, 3 runs (70 atoms): 1,872 to 2,928 s each on 32 vCPUs (AMD EPYC).", "RPBE single point of a slab, in VASP, 3 runs (70 atoms): 703 to 1,061 s each on 32 vCPUs (AMD EPYC)."]}